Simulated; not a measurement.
{"reaction": "Pt(CH3)2(CO)2 + O → Pt(CH2)(CH3)(CO)2 + OH", "what": "Abstraction in the gas: O takes H from C.", "about": "One reaction of two uncharged molecules in the gas. The first is a precursor for atomic layer or chemical vapour deposition, a fragment of one or the product of its earlier exchanges, and the other a co-reactant, etchant, by-product or radical that it may meet. Such reactions run where doses overlap, and are only analogues of those on a surface. The reaction was listed by rule, so the same pair may react faster in another way, and its molecules may never have been made. Each is taken as a monomer, though some, such as BH3 and many of Al's, dimerise. Formulas show which atoms are joined, and no multiple bonds.", "method": {"program": "PySCF 2.15.1, in Gaussian basis sets with density fitting. Elements beyond Kr have scalar-relativistic core potentials, and lighter ones no relativity.", "search": "The learned potential OrbMol-v2 searched each molecule's shapes, conformers and spins. It sought the path from random guesses with the bonds half made, and by drawing the free molecules together, and followed each saddle down on both sides. Isomers of one complex are taken to interconvert freely.", "structures": "The lowest few forms of each molecule and the lowest path's saddles were relaxed in ωB97X-D3(BJ), in def2-TZVP with def2-SVP on C and H. So were that path's intermediates, and the reactants' complex and the deepest one where the potential binds them by over 34 kJ/mol, in one whole spin. That functional also gave the harmonic vibrations (by finite differences), the dipoles, the Mayer bond orders and the Hirshfeld charges, whose free atoms are spherical, spin-restricted Hartree–Fock ones.", "energies": "Single points on those structures in def2-TZVPD, with no counterpoise correction. ωB97M-V is the main method, and each molecule has the spin that is lowest in it. Open shells are unrestricted, and so is a singlet saddle, pair's complex or molecule with a partly filled d shell, where ωB97X-D3(BJ) finds that lower. Those states were tested for stability only in that functional, from which the others start. The d⁰ molecules of Cr, Ru and Os were tested too, unless a doubt says otherwise, but are taken as open shells only where all four functionals prefer that by 8 kJ/mol or more, since exact exchange favours it. Other singlet molecules are restricted and untested. r²SCAN has no exact exchange, and usually puts barriers too low. Spin–orbit coupling is left out, but for the levels of free O, OH and halogen atoms, which are from separate first-order PBE0 runs in our DFT code.", "CCSD(T)": "On restricted Hartree–Fock orbitals with a frozen core, in def2-TZVPP, plus MP2's change on going to def2-QZVPP. It isn't extrapolated to a complete basis. Transition metals' outer s and p shells, and the d shells of Ga to Br and In to I, are correlated in these valence bases with no counterpoise correction, which overbinds their saddles and complexes (by up to 26 kJ/mol, or 39%, in a few tests in MP2).", "thermal_terms": "Ideal gases at 1 bar, of rigid rotors with unscaled harmonic vibrations, each in one conformer. The entropy of modes under about 100 cm⁻¹ is damped by Grimme's formula. All the methods share these terms.", "rates": "Transition-state theory from the free reactants over each saddle, with Eckart's tunnelling. That is in series with their meeting, as hard spheres 5 Å across, and with the products' parting, by detailed balance with such a meeting (or for a single product, with its falling apart at kT/h). They're forward rates, in the limit of high pressure, with any complex in a steady state. An error of 10 kJ/mol changes one eightfold at 300 °C. The shared entropies' error can be tenfold too, and isn't in the spread."}, "known_errors": ["Against measurements on small molecules, ωB97M-V missed three of our five marks. Its reaction enthalpies are off by 7 kJ/mol on average (8%) in 27 cases with no transition metal, which passed, and by 20 (24%) in 14 with one, which missed. Its 16 rates of abstraction are off threefold on average, which passed. Its 12 other rates are off twentyfold, and their changes between like cases by 106%, which missed. The worst are its only two of transition metals: Ti(NMe2)4 with NH3 is ten million times too slow, for no known reason, and Fe(CO)4 with H2, which changes spin, 20,000 times too fast. Its 20 activation energies are off by 7 kJ/mol (42%), which missed. In that order CCSD(T), which lacks that Ti case, is off by 6%, 16%, elevenfold, eightfold and 21%. Four more cases have no calculated rate. Nearly all the rates are of silanes and germanes, and none is of Mo, W, Ru, Rh or Ir, nor of an exchange between centres, a silylation, an addition to an oxo or a transfer of O.", "In 47 random cases with a rate, most of them small, a separate search from other random starts gave one over ten times higher in 1 (2%), by 300,000 times, and over ten times lower in 2.", "DFT refines only the potential's lowest saddle for a stage, unless that fails. "], "molecules": {"Pt(CH3)2(CO)2": {"spin": "singlet", "reacting_bonds": ["C–H 1.10 Å, order 0.95"], "charges_e": ["Pt +0.27", "C -0.26"], "dipole_D": 1.46, "symmetry_number": 2}, "O": {"spin": "triplet", "dipole_D": 0.0, "symmetry_number": 1}, "Pt(CH2)(CH3)(CO)2": {"spin": "doublet", "charges_e": ["Pt +0.25"], "dipole_D": 1.41, "symmetry_number": 1}, "OH": {"spin": "doublet", "reacting_bonds": ["O–H 0.98 Å, order 0.99"], "charges_e": ["O -0.17"], "dipole_D": 1.75, "symmetry_number": 1}}, "reaction_enthalpy_at_298_K_kJ_mol": {"ωB97M-V": -21.0, "PW6B95-D3(BJ)": -21.4, "PBE0-D3(BJ)": -28.4, "r²SCAN-D4": -47.7, "CCSD(T)": -18.1, "range": "29.6 kJ/mol, 108% of their mean size", "signs": "agree"}, "of_which_zero_point_kJ_mol": -12.2, "reaction_entropy_at_298_K_J_mol_K": 21.8, "ωB97M-V_reaction_free_energy_at_1_bar_kJ_mol": {"100 °C": -29.4, "200 °C": -32.2, "300 °C": -35.1, "400 °C": -38.2}, "paths": [{"whole_spin": "triplet", "tries": 264, "path": "The lowest found. A lower one may exist.", "stages": [{"saddle_between": "the reactants' complex and the products' complex, by descents in DFT", "imaginary_mode_cm-1": "1220i", "enthalpy_over_the_free_reactants_at_298_K_kJ_mol": {"ωB97M-V": 5.0, "PW6B95-D3(BJ)": -3.6, "PBE0-D3(BJ)": -11.0, "r²SCAN-D4": -31.3, "CCSD(T)": 17.8, "range": "49.1 kJ/mol, 357% of their mean size", "signs": "differ"}, "of_which_zero_point_kJ_mol": -14.9, "entropy_at_298_K_J_mol_K": -117.9, "parting": ["C–H 1.26 Å, order 0.61"], "forming": ["O–H 1.27 Å, order 0.43"], "charge_on_the_first_reactants_atoms_e": 0.16, "spin_on_them": 0.52, "structure_Å": "Pt 0.00 0.00 0.00; C 1.34 -0.14 -1.58; H 2.36 0.06 -1.21; H 1.15 0.53 -2.43; H 1.32 -1.18 -1.96; C 1.23 -1.37 0.92; H 0.46 -2.30 1.28; H 1.97 -1.89 0.30; H 1.67 -1.05 1.88; C -1.14 -0.01 1.60; O -1.78 -0.02 2.54; C -0.99 1.29 -1.06; O -1.51 2.05 -1.72; O -0.40 -3.12 1.73"}], "lowest_complexes_found": [{"what": "the reactants' complex", "enthalpy_over_the_free_reactants_at_298_K_kJ_mol": {"ωB97M-V": -42.7, "PW6B95-D3(BJ)": -43.8, "PBE0-D3(BJ)": -44.5, "r²SCAN-D4": -71.6, "range": "28.9 kJ/mol, 57% of their mean size", "signs": "agree"}, "entropy_at_298_K_J_mol_K": -111.0, "parting": ["C–H 1.10 Å, order 0.95"], "forming": ["O–H 2.75 Å, order 0.00"], "other_bonds_between_the_two": ["Pt–O 2.16 Å, order 0.64"], "charge_on_the_first_reactants_atoms_e": 0.26, "spin_on_them": 0.6}, {"what": "the products' complex", "enthalpy_over_the_free_reactants_at_298_K_kJ_mol": {"ωB97M-V": -56.9, "PW6B95-D3(BJ)": -56.0, "PBE0-D3(BJ)": -62.3, "r²SCAN-D4": -96.5, "range": "40.5 kJ/mol, 60% of their mean size", "signs": "agree"}, "entropy_at_298_K_J_mol_K": -100.3, "parting": ["C–H 2.72 Å, order 0.02"], "forming": ["O–H 0.97 Å, order 0.97"], "other_bonds_between_the_two": ["Pt–O 2.25 Å, order 0.61"], "charge_on_the_first_reactants_atoms_e": 0.38, "spin_on_them": 1.5}]}], "rates": {"°C": [100, 200, 300, 400], "log10_rate_constant_cm3_per_molecule_and_s": {"ωB97M-V": [-13.0, -12.8, -12.6, -12.4], "PW6B95-D3(BJ)": [-12.1, -12.0, -12.0, -11.9], "PBE0-D3(BJ)": [-11.1, -11.2, -11.3, -11.3], "r²SCAN-D4": [-9.3, -9.4, -9.6, -9.8], "CCSD(T)": [-14.7, -14.1, -13.7, -13.4], "range": [5.4, 4.7, 4.1, 3.6]}, "ωB97M-V_log10_chance_per_collision": [-3.7, -3.6, -3.4, -3.3], "ωB97M-V_limited_at_300_°C_by": "a saddle", "ωB97M-V_tunnelling_factor_at_the_highest_saddle": [2.1, 1.7, 1.4, 1.3]}, "run_times": ["search over shapes, conformers and spins, with the learned potential OrbMol-v2, 3 runs (2 to 13 atoms): 9 to 45 s each on 4 vCPUs (AMD EPYC, Intel Xeon).", "ωB97X-D3(BJ) relaxations and vibrations, and single points in four functionals, in PySCF, 2 runs (12 to 13 atoms): 477 to 703 s each on 8 vCPUs (AMD EPYC).", "ωB97X-D3(BJ) relaxations and vibrations, and single points in four functionals, in PySCF, 2 runs (1 to 2 atoms): 5 to 7 s each on 4 vCPUs (AMD EPYC).", "search for a reaction's path, with the learned potential OrbMol-v2, 2 runs (14 atoms): 414 to 597 s each on 16 vCPUs (AMD EPYC).", "ωB97X-D3(BJ) saddle search and vibrations, and single points in four functionals, in PySCF (14 atoms): 3,516 s on 8 vCPUs (AMD EPYC).", "ωB97X-D3(BJ) relaxation of a complex, its vibrations, and single points in four functionals, in PySCF, 2 runs (14 atoms): 1,159 to 1,473 s each on 8 vCPUs (AMD EPYC).", "CCSD(T) in a triple-zeta basis, and MP2 in that and a quadruple-zeta one, in PySCF, 2 runs (12 to 14 atoms): 5,492 to 13,507 s each on 32 vCPUs (AMD EPYC, Intel Xeon).", "CCSD(T) in a triple-zeta basis, and MP2 in that and a quadruple-zeta one, in PySCF (13 atoms): 2,012 s on 16 vCPUs (Intel Xeon).", "CCSD(T) in a triple-zeta basis, and MP2 in that and a quadruple-zeta one, in PySCF, 2 runs (1 to 2 atoms): 5 s each on 4 vCPUs (AMD EPYC)."]}